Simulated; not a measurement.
{"formula": "Ti6VS12", "space_group": "C2/m", "property": "Bader charges", "method": {"name": "r²SCAN, with Bader's analysis of the density", "program": "our DFT code", "known_error": "In our tests on over 100 crystals, our DFT code's and VASP's mean charges of an element differed by 0.01 e in the median, and by about 0.3 e at most, in perchlorates, where our DFT code's match a calculation with all the electrons."}, "notes": ["Sites are numbered by element in the order of the structure's list, and are given only where an element's atoms differ by 0.05 e or more.", "A Bader charge is not an oxidation state: in a salt it's usually smaller, and in an alloy it also counts how the atoms share the space.", "Our own script averages the atoms' charges, and gives any maximum of the density on a bond between two like atoms of a non-metal or metalloid to those atoms.", "Electrons between the atoms, as in an electride, count as an atom's unless the density has a maximum there.", "The remaining notes are on the crystal's structure and ground state.", "Without a U, r²SCAN can turn an insulating sulfide or selenide with moments into a metal, as r²SCAN did GaV₄S₈ in our tests, though most such metals had no gap in HSE06 either.", "r²SCAN can give a metal moments that are too large, or that the real one lacks, and can choose the wrong order."], "structure": {"cell": {"a": 13.096, "b": 10.286, "c": 5.918, "beta": 116.81}, "sites": [["Ti", "4i", 0.2596, 0, 0.269], ["Ti", "8j", 0.2488, 0.3317, 0.2492], ["V", "2a", 0, 0, 0], ["S", "4i", 0.1277, 0, 0.4581], ["S", "4i", 0.3692, 0, 0.0314], ["S", "8j", 0.1265, 0.3317, 0.46], ["S", "8j", 0.1282, 0.165, 0.9648]], "relaxed_in": "r²SCAN", "starting_structure": "a guess, made by putting other elements into another crystal's structure, and relaxing or resizing it with learned potentials"}, "values": {"mean_charges_e": {"Ti": 1.8, "V": 1.41, "S": -1.02}, "charges_of_unlike_sites_e": {"S1": -1.08, "S2": -0.96, "S3": -0.96, "S4": -1.08}, "mean_basin_volumes_Å3": {"Ti": 8.9, "V": 10.4, "S": 24.3}}, "ground_state": {"method": "r²SCAN", "program": "our DFT code", "energy_above_hull_meV_per_atom": 2, "magnetic_order": "antiferromagnetic"}, "run_times": {"this_property": ["Our DFT code, r²SCAN single point with Bader charges (38 atoms, 363 k-points, spin-polarised): 4.4 min on 16 vCPUs (AMD EPYC)."]}}